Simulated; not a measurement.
{"series": "Reactions with HCOOH in the gas: protolysis, by its H–HCOO, at a precursor's dmap", "what_changes": "the precursor, which may be a fragment of one or the product of its earlier exchanges, and may never have been made", "about": "These values are gathered from the members' own records, and the series may have further members that aren't given here. A pair of members is compared in the methods that have both. The methods disagree on it if two put it in opposite orders, each by more than any stated margin, and it's otherwise too close to tell if one is within that margin. Signs are counted likewise. A percentage is null where the mean size is within the margin. Agreement between methods doesn't show that they're right.", "quantities": [{"quantity": "the reaction's enthalpy at 298 K, in kJ/mol", "methods_and_checks": ["Single points in def2-TZVPD in PySCF, on ωB97X-D3(BJ) structures (or in a few cases ωB97X-V's) that the learned potential OrbMol-v2 proposed, with harmonic thermal terms. Each is one reaction of free molecules in the gas, which was listed by rule, and the pair may react faster in another way. Against measurements on small molecules, ωB97M-V missed three of our five marks. Its reaction enthalpies are off by 7 kJ/mol on average (8%) in 27 cases with no transition metal, which passed, and by 20 (24%) in 14 with one, which missed. Its 16 rates of abstraction are off threefold on average, which passed. Its 12 other rates are off twentyfold, and their changes between like cases by 106%, which missed. The worst are its only two of transition metals: Ti(NMe2)4 with NH3 is ten million times too slow, for no known reason, and Fe(CO)4 with H2, which changes spin, 20,000 times too fast. Its 20 activation energies are off by 7 kJ/mol (42%), which missed. In that order CCSD(T), which lacks that Ti case, is off by 6%, 16%, elevenfold, eightfold and 21%. Four more cases have no calculated rate. Nearly all the rates are of silanes and germanes, and none is of Mo, W, Ru, Rh or Ir, nor of an exchange between centres, a silylation, an addition to an oxo or a transfer of O."], "members": [{"member": "Cu(dmap)2 + HCOOH → Cu(HCOO)(dmap) + Hdmap (dmap is 1-dimethylamino-2-propoxide, C5H12NO)", "ωB97M-V": 11.2, "PW6B95-D3(BJ)": 6.2, "PBE0-D3(BJ)": 8.0, "r²SCAN-D4": 10.6}, {"member": "Ni(dmap)2 + HCOOH → Ni(HCOO)(dmap) + Hdmap (dmap is 1-dimethylamino-2-propoxide, C5H12NO) (Ni(HCOO)(dmap) as a triplet)", "note": "Its own record has doubts.", "ωB97M-V": 11.1, "PW6B95-D3(BJ)": 7.0, "PBE0-D3(BJ)": 2.3, "r²SCAN-D4": 25.2}], "agreement": {"margin": 4.0, "all methods": {"on_each_member's_sign": {"agree": 1, "disagree": 0, "too_close_to_tell": 1}, "on_each_pair's_order": {"agree": 0, "disagree": 1}}, "PW6B95-D3(BJ) against ωB97M-V": {"on_each_member's_sign": {"agree": 2, "disagree": 0}, "on_each_pair's_order": {"agree": 0, "disagree": 0, "too_close_to_tell": 1}, "mean_difference": -4.55, "mean_absolute_difference_as_percent_of_the_mean_size": 40.8, "mean_absolute_difference_in_changes_between_members_as_percent_of_their_mean_size": null}, "PBE0-D3(BJ) against ωB97M-V": {"on_each_member's_sign": {"agree": 1, "disagree": 0, "too_close_to_tell": 1}, "on_each_pair's_order": {"agree": 0, "disagree": 0, "too_close_to_tell": 1}, "mean_difference": -6.0, "mean_absolute_difference_as_percent_of_the_mean_size": 53.8, "mean_absolute_difference_in_changes_between_members_as_percent_of_their_mean_size": null}, "r²SCAN-D4 against ωB97M-V": {"on_each_member's_sign": {"agree": 2, "disagree": 0}, "on_each_pair's_order": {"agree": 0, "disagree": 0, "too_close_to_tell": 1}, "mean_difference": 6.75, "mean_absolute_difference_as_percent_of_the_mean_size": 65.9, "mean_absolute_difference_in_changes_between_members_as_percent_of_their_mean_size": null}}}]}